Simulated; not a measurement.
{"formula": "Ba2RhNbO6", "space_group": "P6_3/mmc", "property": "lattice thermal conductivity", "of": {"temperature_K": 300}, "method": {"name": "the phonons' Boltzmann equation with three-phonon, four-phonon and isotope scattering, and wave-like tunnelling between branches, on forces from r²SCAN", "program": "The DFT code, phono3py 4.13 and FourPhonon 1.3, with our own scripts for the force constants", "known_error": "In our test of r²SCAN near 300 K on 44 crystals that are bonded in three dimensions, it lay typically 13% above single crystals' measured values and 50% above polycrystals', and one in ten was off by a factor of 2."}, "notes": ["The crystal is taken as perfectly ordered, and any mixing of its elements on one kind of site, as in a solid solution, would usually lower the conductivity, and greatly if their masses differ widely.", "The conductivity is a mean over directions, for the perfect lattice as it is at 0 K, whether or not that survives to this temperature.", "The force constants were fitted to the forces in 36 randomly displaced supercells, with Born charges found by perturbation theory with r²SCAN.", "The strongest bonds set the cubic forces' share, which says little of a loosely held atom.", "The carriers' medians are weighted by the heat that each mode carries, and that of the free path needn't be the product of the other two. These medians follow whichever modes still carry the heat, so more scattering can raise them.", "Branches are counted from the lowest at each wavevector.", "The phonons' mesh has 147 wavevectors, and a listed mode's share of the heat is that of all its equivalent wavevectors together. The modes nearest Γ also stand for the longer waves that the mesh misses, so their shares, and those of the lowest frequencies, depend on the mesh.", "Tunnelling between branches is in the conductivity, and is left out of the shares of the heat and of the medians.", "An element's sites are numbered in the order in which the structure lists them.", "Wavevectors q are in the reciprocal axes of the conventional cell.", "The remaining notes are on the crystal's structure and ground state.", "In our tests on compounds of Rh, Ir, Pd, Pt or Au with oxygen or a halogen, the gap in r²SCAN was typically 30 to 50% narrower than HSE06's, which may itself be too wide."], "structure": {"cell": {"a": 5.76, "c": 19.134}, "sites": [["Ba", "2a", 0, 0, 0], ["Ba", "2c", "1/3", "2/3", 0.25], ["Ba", "4f", "1/3", "2/3", 0.639], ["Rh", "4e", 0, 0, 0.1795], ["Nb", "4f", "1/3", "2/3", 0.0631], ["O", "6g", 0.5, 0, 0], ["O", "6h", 0.8485, 0.697, 0.25], ["O", "12k", 0.1713, 0.3426, 0.1191]], "relaxed_in": "r²SCAN", "starting_structure": "a guess, made by putting other elements into another crystal's structure, and relaxing or resizing it with learned potentials"}, "values": {"conductivity_W_per_m_K": 4.6, "conductivity_by_axis_W_per_m_K": {"a": 4.7, "b": 4.7, "c": 4.6}, "isotopically_pure_conductivity_W_per_m_K": 4.7, "conductivity_in_100_nm_grains_W_per_m_K": 3.2, "conductivity_by_axis_within_one_100_nm_grain_W_per_m_K": {"a": 3.3, "b": 3.3, "c": 3.1}, "frequency_below_which_heat_is_carried_in_100_nm_grains_cm-1": {"50%": 75, "90%": 278}, "percent_of_heat_by_the_lowest_three_branches_in_100_nm_grains": 30, "lattice_thermal_diffusivity_mm2_per_s": 1.9, "isochoric_heat_capacity_MJ_per_m3_K": 2.42, "heat_carriers": {"median_free_path_nm": 40, "median_speed_km_per_s": 2.8, "median_lifetime_ps": 14, "percent_of_heat_capacity_that_carries_half_the_heat": 0.55}, "frequency_below_which_heat_is_carried_cm-1": {"50%": 61, "90%": 219}, "percent_of_heat_by_frequency_cm-1": {"0 to 50": 33, "50 to 100": 39, "100 to 150": 7, "150 to 200": 8, "200 to 250": 4, "250 to 300": 2, "300 to 350": 3, "over 350": 4}, "percent_of_heat_by_branch": {"1": 14, "2": 15, "3": 10, "4": 13, "5": 10, "6": 2, "7 to 120": 35}, "modes_that_carry_the_most_heat": [{"branch": 4, "at": "q = (1/7, 0, 0)", "equivalent_wavevectors": 6, "frequency_cm-1": 56, "speed_km_per_s": 5.3, "lifetime_ps": 21, "percent_of_heat": 9.4}, {"branch": 5, "at": "q = (1/7, 0, 1/3)", "equivalent_wavevectors": 12, "frequency_cm-1": 65, "speed_km_per_s": 4.9, "lifetime_ps": 15, "percent_of_heat": 9.3}, {"branch": 3, "at": "q = (0, 0, 1/3)", "equivalent_wavevectors": 2, "frequency_cm-1": 36, "speed_km_per_s": 5.9, "lifetime_ps": 58, "percent_of_heat": 6.4}, {"branch": 2, "at": "q = (1/7, 0, 1/3)", "equivalent_wavevectors": 12, "frequency_cm-1": 37, "speed_km_per_s": 3.0, "lifetime_ps": 24, "percent_of_heat": 5.8}, {"branch": 1, "at": "q = (1/7, 0, 1/3)", "equivalent_wavevectors": 12, "frequency_cm-1": 36, "speed_km_per_s": 2.9, "lifetime_ps": 27, "percent_of_heat": 5.7}, {"branch": 2, "at": "q = (1/7, 0, 0)", "equivalent_wavevectors": 6, "frequency_cm-1": 32, "speed_km_per_s": 3.1, "lifetime_ps": 27, "percent_of_heat": 4.2}, {"branch": 1, "at": "q = (1/7, 0, 0)", "equivalent_wavevectors": 6, "frequency_cm-1": 31, "speed_km_per_s": 3.1, "lifetime_ps": 27, "percent_of_heat": 4.1}, {"branch": 9, "at": "q = (1/7, 0, 1/3)", "equivalent_wavevectors": 12, "frequency_cm-1": 81, "speed_km_per_s": 3.3, "lifetime_ps": 11, "percent_of_heat": 1.9}], "heat_capacity_weighted_anharmonic_linewidth_percent_of_frequency": 1.5, "cubic_forces_at_classical_thermal_displacements_percent_of_harmonic": 14, "four_phonon_percent_of_heat_carrying_phonons_scattering": 6, "tunnelling_percent_of_conductivity": 11}, "ground_state": {"method": "r²SCAN", "program": "dft", "energy_above_hull_meV_per_atom": 0, "magnetic_order": "none"}, "notes_on_the_results": {"notes": ["The conductivity would be 6% higher without four-phonon scattering, and unchanged in the relaxation-time approximation.", "Our own correction for the longest sound waves, which phono3py's mesh samples poorly, gives 16% of the conductivity.", "The grains' walls are taken to scatter every phonon. The conductivity in grains includes 0.53 W/(m K) of tunnelling, which was calculated again with the walls' scattering added to the modes' widths. The values by axis within one grain include tunnelling.", "Tunnelling isn't calculated again for the mean values without four-phonon scattering and with one isotope of each element, but is held at 0.53 W/(m K).", "By the fitted force constants, the lowest optical mode at Γ is 46 cm⁻¹, moving the atoms mostly perpendicular to c, with 48% of its kinetic energy on Ba (26% on Ba3 and 22% on Ba1), 22% on Nb, 19% on O (16% on O3) and 10% on Rh; and the lowest mode of the waves that double the cell, at A, is 28 cm⁻¹, moving the atoms mostly perpendicular to c, with 51% of its kinetic energy on Ba (26% on Ba3 and 14% on Ba1), 17% on Nb, 16% on O and 16% on Rh. Under 40 cm⁻¹ the fit can be off by tens of cm⁻¹, and can hide a weak instability. A mode can be low because its atoms are heavy, so these shares needn't show which atom is held most loosely.", "A separate calculation of its harmonic spectrum, by frozen waves, found no imaginary mode at its own wavevectors."]}, "run_times": {"this_property": ["Drawing of randomly displaced supercells: 3 s on 4 vCPUs (AMD EPYC).", "r²SCAN single point, 40 runs: from 13 s (120 atoms, 4 k-points) to 2.8 min (200 atoms, 8 k-points) on 16 vCPUs, summing to 35 min.", "r²SCAN DFPT permittivity and Born charges with their ground state (40 atoms, 50 k-points, further k-points of its own for the field's response): 64 s on 16 vCPUs (Intel Xeon).", "phono3py and FourPhonon, phonon Boltzmann transport with three-phonon scattering and randomly sampled four-phonon processes, after a fit of force constants to given forces (40 atoms, 147 three-phonon q-points): 6.2 min on 16 vCPUs (Intel Xeon).", "Together these used 11 vCPU-hours."]}}